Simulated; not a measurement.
{"material": "Immm CsO(010) on F-43m InP(111)B", "family": "junctions of semiconductors and insulators", "design": {"substrate": "InP", "film": "CsO", "fit": 1}, "method": "One abrupt interface between two stoichiometric slabs in vacuum, at 0 K, with the film strained to the substrate. Indices are on the axes of each space group's standard setting. Each crystal was relaxed beforehand in r²SCAN+rVV10 in VASP. The learned potential PET-MAD ranked its faces and endings, and with D3 chose the arrangement, and but for magnetic metals and some other magnets set the film's thinning and inner displacements and each slab's far face, which DFT holds as they are. r²SCAN+rVV10 in our DFT code (PAW, 480 eV, dipole correction) relaxed up to 6 Å on each side of the interface, and the same atoms of each slab alone, for up to three pairs of endings. The values are those of the pair with the highest work of separation less the cost of its two cuts, which is the potential's less what the bare slabs gain in DFT. Band edges are those of the unstrained bulk crystals in HSE06, plus any spin–orbit shift from r²SCAN in VASP, lined up by the atoms' potentials in each slab's middle, and followed to the interface along any field there.", "check_against_measurements": {"summary": "The valence offsets were compared with published measurements on 103 pairs, whatever face was measured, and the conduction offsets on 40, many of them derived from measured gaps. They were 0.91 and 0.93 eV off (root mean square). Half of the valence offsets were within 0.38 eV, but 19 missed by over 1 eV, and the worst by 3.9 eV. Sorted afterwards, those with a face that is said to be made neutral by a partly filled plane, or with a warning of a field, did no better than predicting no change, and those with a gap of over 6 eV were about 1.2 eV off. The work and the dipole are unchecked. About a fifth of the library was added after this comparison: most of its magnets, ordered alloys and semimetals, every crystal of over 24 atoms, and those with Pr, Nd or a noble gas.", "properties": {"valence offset": {"bar": "missed, with a mean error in a change of 0.92 eV, against a bar of 0.35 and 1.76 for predicting no change", "least_change_taken_as_resolved": "0.95 eV"}, "conduction offset": {"bar": "missed, with a mean error in a change of 0.70 eV, against a bar of 0.35 and 1.42 for predicting no change", "least_change_taken_as_resolved": "0.95 eV"}}}, "known_limit": "Our DFT code often warns that a k-mesh, which is shifted off Γ, lacks the crystal's symmetry. For 107 bulk crystals with that warning, the HSE06 gaps were within 0.1 eV of VASP's. Its effect on the slabs is untested.", "warnings": ["Nothing tests how far the two crystals would react in time, or whether this interface could be grown. Other faces, endings or oxygen contents can give very different values."], "caution": "Some of these results are doubtful; see the notes after them.", "substrate": {"formula": "InP", "space_group": "F-43m", "lattice_lengths_A": [5.886, 5.886, 5.886], "face": "(111)B", "cells_in_the_ending": 4, "outer_planes_before_relaxing": "In, P₄ at 2.5 Å", "on_the_relaxed_bare_face": "each element's outermost atom lies at a depth of 0.0 Å for In and 1.0 Å for P", "hse06_gap_eV": 1.38, "r2scan_rvv10_gap_without_spin_orbit_coupling_eV": 1.06, "spin_orbit_coupling_included": true, "bare_ionisation_energy_eV": 5.09, "bare_electron_affinity_eV": 3.71}, "film": {"formula": "CsO", "space_group": "Immm", "lattice_lengths_A": [4.281, 6.384, 7.485], "face": "(010)", "cells_in_the_ending": 1, "outer_planes_before_relaxing": "O, Cs₂ at 0.8 Å, O at 1.5 Å", "on_the_relaxed_bare_face": "each element's outermost atom lies at a depth of 0.0 Å for O and 0.6 Å for Cs", "note": "The lattice lengths are the unstrained crystal's, and the bare levels the strained film's.", "hse06_gap_eV": 3.23, "r2scan_rvv10_gap_without_spin_orbit_coupling_eV": 2.08, "spin_orbit_coupling_included": true, "bare_ionisation_energy_eV": 3.31, "bare_electron_affinity_eV": 0.08}, "fit": "2 cells of CsO(010) on 4 of InP(111)B, with [10-1] along [10-1], in 60.0 Å² and 104 atoms; the film is strained by −2.8% and −3.7% in the plane and +2.5% along its normal", "values": {"valence_offset_eV": 0.14, "conduction_offset_eV": 1.98, "work_of_separation_J_per_m2": 0.74, "shortest_distance_across_A": 2.11, "interface_dipole_eV": -1.65, "alignment": "between types I and II, as the two valence edges are nearly level"}, "standard_errors": {}, "definitions": {"valence_offset_eV": "The film's valence edge less the substrate's.", "conduction_offset_eV": "The film's conduction edge less the substrate's.", "work_of_separation_J_per_m2": "The energy to part the interface into two relaxed slabs, with the film still strained.", "shortest_distance_across_A": "The shortest distance between an atom of the substrate and one of the film.", "interface_dipole_eV": "How far joining raises the film's levels against the substrate's, from where a common vacuum level puts them."}, "search": ["the learned potential PET-MAD, with D3's dispersion, relaxed 32 placings of 2 pairs of endings, and has a work of separation of 0.78 J/m² for this one", "InP(111)B is made neutral by a partly filled outer plane, and ends, before relaxing and in 4 cells of its face, in In, P₄ at 2.5 Å", "CsO ends, before relaxing and in one cell of its face, in O, Cs₂ at 0.8 Å, O at 1.5 Å"], "other_endings": ["in the same DFT with InP ending in P₃, In₄ at 0.8 Å, which ranks 0.30 J/m² behind: valence offset +0.18 eV, conduction offset +2.03 eV, dipole −2.87 eV and work of separation 0.57 J/m², with a bare ionisation energy of 6.36 eV for InP and O–P nearest across (its joined cell's furthest atom, of In, moved 0.34 Å; less sure, for next to no gap in the joined cell and states deep in a bare slab's gap)"], "bonding": "shortest distance across 2.11 Å (O–In, the film's atom first); contacts within 1.17 times their covalent radii and 0.7 Å of both atoms' shortest: O–In 1.7 per nm² at 2.11 Å, Cs–P 8.3 per nm² at 3.76–4.05 Å, Cs–In 3.3 per nm² at 4.28–4.35 Å", "structure": {"cell_A": [[8.324, 0.0, 0.0], [-4.162, 7.209, 0.0], [0.0, 0.0, 56.0]], "symbols": "In In In P P P P In In In In P P P P In In In In P P P P In In In In P P P P In In In In P P P P In In In In P P P P In In In In P P P P In O Cs Cs O O Cs Cs O O Cs Cs O O Cs Cs O O Cs Cs O O Cs Cs O O Cs Cs O O Cs Cs O O Cs Cs O O Cs Cs O O Cs Cs O O Cs Cs O", "substrate_atoms": 56, "positions_from_the_learned_potential_A": [[2.25, 5.92, 7.35], [4.17, 2.57, 7.35], [-2.22, 5.92, 7.35], [-1.82, 3.46, 7.47], [0.01, 0.29, 7.47], [1.84, 3.46, 7.46], [0.01, 7.2, 7.54], [0.01, 0.02, 10.06], [-2.06, 3.59, 10.06], [0.01, 7.21, 10.15], [2.07, 3.6, 10.05], [0.01, 4.8, 10.94], [2.08, 1.21, 10.94], [4.17, 4.81, 10.92], [6.26, 1.2, 10.94], [2.08, 1.2, 13.48], [-0.0, 4.81, 13.48], [6.24, 1.2, 13.48], [4.16, 4.81, 13.48], [2.08, 6.01, 14.33], [4.16, 2.4, 14.33], [-2.08, 6.01, 14.33], [0.0, 2.4, 14.33], [4.16, 2.4, 16.88], [2.08, 6.01, 16.88], [-0.0, 2.4, 16.88], [-2.08, 6.01, 16.88], [0.0, 0.0, 17.73], [-2.08, 3.6, 17.73], [4.16, 0.0, 17.73], [2.08, 3.6, 17.73], [-2.08, 3.6, 20.28], [-0.0, 0.0, 20.28], [2.08, 3.6, 20.28], [4.16, 0.0, 20.28], [2.08, 1.2, 21.13], [-0.0, 4.81, 21.13], [6.24, 1.2, 21.13], [4.16, 4.81, 21.13], [0.0, 4.81, 23.68], [2.08, 1.2, 23.68], [4.16, 4.81, 23.68], [6.24, 1.2, 23.68], [4.18, 2.41, 24.44], [2.09, 6.01, 24.64], [-0.01, 2.4, 24.5], [-2.09, 6.0, 24.51], [2.1, 6.02, 27.26], [4.32, 2.49, 26.94], [-2.11, 5.87, 27.04], [-0.14, 2.45, 27.03], [6.24, 3.61, 28.18], [0.12, 0.07, 28.18], [2.1, 3.49, 27.86], [4.08, 0.07, 27.87], [2.22, 1.28, 29.18], [-0.87, 1.95, 48.65], [2.79, 6.47, 48.09], [-0.37, 4.63, 48.08], [-0.88, 1.94, 47.15], [1.21, 5.55, 45.54], [0.67, 2.84, 44.75], [3.83, 4.66, 44.76], [1.21, 5.55, 44.03], [-2.95, 5.55, 42.26], [2.75, 6.46, 41.51], [-0.32, 4.65, 41.51], [-2.95, 5.55, 40.76], [1.21, 5.55, 38.99], [0.67, 2.85, 38.24], [3.84, 4.65, 38.24], [1.21, 5.55, 37.49], [-2.97, 5.52, 35.74], [2.77, 6.46, 34.79], [-0.3, 4.69, 35.08], [-2.87, 5.56, 34.25], [1.23, 5.56, 32.54], [0.39, 2.87, 31.76], [3.6, 4.66, 30.95], [1.0, 5.44, 31.08], [-2.95, 5.55, 48.65], [4.87, 2.86, 48.09], [1.71, 1.03, 48.08], [-2.96, 5.55, 47.15], [3.29, 1.95, 45.54], [-1.41, 6.44, 44.75], [5.91, 1.06, 44.76], [3.29, 1.95, 44.03], [-0.87, 1.95, 42.26], [4.83, 2.85, 41.51], [1.76, 1.04, 41.51], [-0.87, 1.95, 40.76], [3.29, 1.95, 38.99], [-1.41, 6.46, 38.24], [5.92, 1.04, 38.24], [3.29, 1.95, 37.49], [-0.93, 1.96, 35.74], [4.82, 2.84, 34.76], [1.74, 1.06, 35.02], [-0.83, 2.02, 34.25], [2.98, 1.72, 32.48], [-1.53, 6.17, 31.77], [5.76, 0.89, 31.0], [3.1, 1.89, 31.02]], "relaxed_positions_A": [[2.25, 5.92, 7.35], [4.17, 2.57, 7.35], [-2.22, 5.92, 7.35], [-1.82, 3.46, 7.47], [0.01, 0.29, 7.47], [1.84, 3.46, 7.46], [0.01, 7.2, 7.54], [0.01, 0.02, 10.06], [-2.06, 3.59, 10.06], [0.01, 7.21, 10.15], [2.07, 3.6, 10.05], [0.01, 4.8, 10.94], [2.08, 1.21, 10.94], [4.17, 4.81, 10.92], [6.26, 1.2, 10.94], [2.08, 1.2, 13.48], [0.0, 4.81, 13.48], [6.24, 1.2, 13.48], [4.16, 4.81, 13.48], [2.08, 6.01, 14.33], [4.16, 2.4, 14.33], [-2.08, 6.01, 14.33], [0.0, 2.4, 14.33], [4.16, 2.4, 16.88], [2.08, 6.01, 16.88], [0.0, 2.4, 16.88], [-2.08, 6.01, 16.88], [0.0, 0.0, 17.73], [-2.08, 3.6, 17.73], [4.16, 0.0, 17.73], [2.08, 3.6, 17.73], [-2.08, 3.6, 20.28], [0.0, 0.0, 20.28], [2.08, 3.6, 20.28], [4.16, 0.0, 20.28], [2.08, 1.2, 21.13], [0.0, 4.81, 21.13], [6.24, 1.2, 21.13], [4.16, 4.81, 21.13], [0.0, 4.81, 23.68], [2.08, 1.2, 23.68], [4.16, 4.81, 23.68], [6.24, 1.2, 23.68], [4.17, 2.41, 24.44], [2.09, 6.01, 24.68], [-0.01, 2.4, 24.49], [-2.09, 6.0, 24.49], [2.08, 6.02, 27.34], [4.31, 2.49, 26.94], [-2.11, 5.87, 27.02], [-0.14, 2.46, 27.02], [6.23, 3.6, 28.19], [0.12, 0.08, 28.12], [2.1, 3.49, 27.87], [4.05, 0.08, 27.89], [2.19, 1.29, 29.22], [-0.83, 1.97, 48.61], [2.83, 6.49, 48.05], [-0.33, 4.65, 48.03], [-0.84, 1.97, 47.1], [1.25, 5.57, 45.5], [0.71, 2.86, 44.71], [3.87, 4.68, 44.71], [1.25, 5.58, 43.99], [-2.91, 5.58, 42.22], [2.79, 6.48, 41.47], [-0.29, 4.67, 41.47], [-2.91, 5.58, 40.72], [1.25, 5.58, 38.95], [0.71, 2.88, 38.2], [3.87, 4.67, 38.2], [1.25, 5.58, 37.45], [-2.99, 5.51, 35.68], [2.77, 6.46, 34.8], [-0.31, 4.68, 35.09], [-2.85, 5.58, 34.2], [1.24, 5.57, 32.5], [0.39, 2.91, 31.8], [3.63, 4.67, 31.1], [1.04, 5.47, 31.03], [-2.91, 5.57, 48.61], [4.91, 2.88, 48.05], [1.75, 1.05, 48.03], [-2.92, 5.57, 47.1], [3.33, 1.97, 45.5], [-1.37, 6.47, 44.71], [5.95, 1.08, 44.71], [3.33, 1.97, 43.99], [-0.83, 1.97, 42.22], [4.87, 2.88, 41.47], [1.79, 1.06, 41.47], [-0.83, 1.97, 40.72], [3.33, 1.97, 38.95], [-1.37, 6.48, 38.2], [5.96, 1.06, 38.2], [3.33, 1.97, 37.45], [-0.94, 1.94, 35.68], [4.83, 2.84, 34.77], [1.74, 1.06, 35.02], [-0.81, 2.02, 34.2], [2.95, 1.73, 32.46], [-1.49, 6.16, 31.81], [5.78, 0.91, 31.13], [3.11, 1.89, 31.02]], "largest_force_eV_per_A": 0.017}, "notes_on_the_results": {"warnings": ["Alone, the slab of InP has states deep in its gap, as a face that isn't fully reconstructed does. Its bare levels, the dipole and the work may therefore be far from a real surface's, and so may the line-up where the crystals hardly bond.", "The joined cell has next to no gap in r²SCAN, so the offsets depend on how the states there are filled.", "The joined cell has rearranged, moving an atom of In in InP by 2.6 Å, and another search could end elsewhere.", "Alone, the slab of InP has rearranged, moving an atom of In by 2.7 Å. Its bare levels are that slab's, and the work is measured against it."]}, "run_times": ["structure search with the learned potential PET-MAD and D3 (104 atoms): 202 s on 16 vCPUs (AMD EPYC).", "r²SCAN+rVV10 potentials and edges of a bulk crystal in our DFT code, 2 runs (2 to 4 atoms): 12 to 13 s each on 16 vCPUs (AMD EPYC, Intel Xeon).", "HSE06 band edges of a bulk crystal in our DFT code, 2 runs (2 to 4 atoms): 8 to 19 s each on 16 vCPUs (AMD EPYC, Intel Xeon).", "r²SCAN+rVV10 relaxation of a slab in our DFT code, 5 runs (48 to 104 atoms): 34 to 379 s each on 16 vCPUs (AMD EPYC).", "r²SCAN+rVV10 single point of a slab in our DFT code, 5 runs (48 to 104 atoms): 53 to 222 s each on 16 vCPUs (AMD EPYC)."]}